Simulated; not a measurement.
{"formula": "Cs3Rh2O4", "space_group": "Cmcm", "property": "a calculation that gave no result", "of": {"calculation": "a fit to the energies of spin orders", "settings": {"transition": "Curie"}}, "method": {"name": "a fit to the energies of spin orders, for the crystal as relaxed in r²SCAN", "program": "The DFT code for the ground state"}, "notes": ["The remaining notes are on the crystal's structure and ground state.", "r²SCAN can choose the wrong magnetic order, or give one to a crystal that really has none."], "caution": "The crystal's structure or ground state is in some doubt; see the notes after the results.", "structure": {"cell": {"a": 6.565, "b": 10.421, "c": 11.266}, "sites": [["Cs", "4c", 0, 0.1211, 0.25], ["Cs", "8f", 0, 0.196, 0.5806], ["Rh", "8f", 0, 0.4581, 0.1287], ["O", "8e", 0.3027, 0, 0], ["O", "8g", 0.1989, 0.3996, 0.25]], "relaxed_in": "r²SCAN", "starting_structure": "a guess, made by putting other elements into another crystal's structure, and relaxing or resizing it with learned potentials"}, "ground_state": {"method": "r²SCAN", "program": "dft", "energy_above_hull_meV_per_atom": 5, "magnetic_order": "ferromagnetic", "kind_of_order_is_decided_in_this_method": false}, "notes_on_the_results": {"notes": ["The calculation in r²SCAN gave no ordering temperature. The couplings were to be fitted to the energies of collinear orders. 13 runs were made, in cells of up to 36 atoms, of which 6 are left out, for moments that changed their sizes or directions. The k-meshes have 24 to 48 points. That leaves too few to fix the couplings, so there are no values. Spins that turn over or change size with their order don't follow a Heisenberg model.", "The remaining notes are on the crystal's structure and ground state.", "The magnetic order is undecided, since the lowest states are too close to rank with confidence.", "Without a U, the gap in r²SCAN of a compound with moments on an open d shell can be several times too narrow.", "The ground state leaves out spin–orbit coupling, which is strong on Rh, and can change or remove the moments, and with them the order and any gap."]}, "run_times": {"this_calculation": ["r²SCAN single point, 4 runs (18 atoms, 48 k-points, spin-polarised): 70 s to 2.6 min each on 4 vCPUs (Intel Xeon), summing to 7.7 min.", "r²SCAN single point, 15 runs (spin-polarised): from 13 s (18 atoms, 48 k-points) to 57 s (36 atoms, 36 k-points) on 16 vCPUs (Intel Xeon), summing to 7.1 min.", "Together these used 2.4 vCPU-hours."]}}